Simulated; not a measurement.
{"formula": "TaPdPt6", "space_group": "P4/mmm", "property": "orbital make-up of the electronic states", "method": {"name": "r²SCAN, with Löwdin's projections of the states", "program": "our DFT code", "known_error": "In our tests on 61 crystals, our DFT code and VASP agreed within 0.05 eV on a centre and 1 point on a share nine times in ten, but another choice of orbitals often changes a share by 10 to 60% of itself, and typically moves a centre by 0.1 eV, or by 0.3 for an early metal's d and 0.7 for a metal's p."}, "notes": ["Our DFT code projects the states on free atoms' orbitals, made orthogonal by Löwdin's method, and our own script averages over energy, so counts and shares are approximate.", "A shell's centre is the mean energy of the middle 80% of its filled states, over all its element's atoms, and its marks are the means around their 10% and 90% points. Its count includes its share of the bonds, so a formally empty shell has one too.", "Energies are from the Fermi level, and states are counted down to −12 eV, or −17 for Ta 5d. A shell may have gaps between its marks, so its centre is a mean and needn't be a level. Weight in a distant band can pull a mark far out, and the centre too.", "Densities of states are of both spins, and are converged to about 5%, except beside narrow peaks and in dips. Those at the Fermi level are averaged over about 0.1 eV, so beside a steep edge they take in its tail.", "The rest of the states lies in shells that aren't named, such as most elements' outer s, or in no orbital, as between the atoms. Most metals' empty p shells aren't projected on, so their neighbours' counts and shares take in part of that weight.", "These states are calculated without spin–orbit coupling, which would split Pt 5d and Ta 5d."], "values": {"filled_shells": {"Ta 5d": {"electrons_per_atom": 3.7, "centre_eV": -3.92, "lower_mark_eV": -6.6, "upper_mark_eV": -0.9}, "Pd 4d": {"electrons_per_atom": 9.3, "centre_eV": -2.47, "lower_mark_eV": -5.3, "upper_mark_eV": -0.6}, "Pt 5d": {"electrons_per_atom": 8.9, "centre_eV": -3.6, "lower_mark_eV": -6.1, "upper_mark_eV": -0.9}}, "states_at_the_fermi_level_per_eV_per_atom": 0.9, "mean_states_per_eV_per_atom_in_ranges_from_the_fermi_level": {"−1.5 to 0 eV": 1.12, "−0.3 to 0 eV": 1.01, "0 to 0.3 eV": 0.67, "0 to 1.5 eV": 0.41}, "shares_at_the_fermi_level_percent": {"Pt 5d": 71, "Pd 4d": 12, "Ta 5d": 8, "the rest": 9}, "states_at_the_fermi_level_per_eV_per_atom_of_its_element": {"Ta 5d": 0.58, "Pd 4d": 0.85, "Pt 5d": 0.85}}, "structure": {"cell": {"a": 5.598, "c": 3.923}, "sites": [["Ta", "1a", 0, 0, 0], ["Pd", "1c", 0.5, 0.5, 0], ["Pt", "2f", 0, 0.5, 0], ["Pt", "4k", 0.2453, 0.2453, 0.5]], "relaxed_in": "r²SCAN", "starting_structure": "a guess, made by putting other elements into another crystal's structure, and relaxing or resizing it with learned potentials"}, "ground_state": {"method": "r²SCAN", "program": "our DFT code", "energy_above_hull_meV_per_atom": 0, "magnetic_order": "none"}, "notes_on_the_results": {"notes": ["Within 1.5 eV of the Fermi level the density of states, per eV and atom and averaged over about 0.1 eV, is highest (1.32) at −0.65 eV. Within 1.5 eV of the Fermi level it is lowest (0.16) at +0.85 eV."]}, "run_times": {"this_property": ["Our DFT code, r²SCAN single point with density of states (8 atoms, 441 k-points, 2,448-point k-mesh for the density of states): 13 s on 16 vCPUs (AMD EPYC)."]}}